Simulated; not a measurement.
{"formula": "Y2Cu7In3", "space_group": "P2/m", "property": "plasma frequency and Fermi velocity", "method": {"name": "r²SCAN", "program": "The DFT code and BoltzTraP2 26.3.1", "known_error": "In our tests on 28 metals, its plasma frequencies missed the measured ones by 13% in the median and were mostly too high, most of all in the magnets Fe and FeSn, at 1.7 and 2.6 times the measured."}, "notes": ["BoltzTraP2 interpolated the bands from 5674 irreducible k-points. The sums over the Fermi surface are at 300 K, without spin–orbit coupling. The plasma frequency is Drude's, unscreened. All electrons are taken to have one mean free path λ, which isn't calculated. Correlations that make electrons heavier are left out."], "structure": {"cell": {"a": 5.175, "b": 4.228, "c": 9.449, "beta": 92.47}, "sites": [["Y", "2m", 0.2634, 0, 0.2437], ["Cu", "1b", 0, 0.5, 0], ["Cu", "1e", 0.5, 0.5, 0], ["Cu", "1f", 0, 0.5, 0.5], ["Cu", "2m", 0.2146, 0, 0.5752], ["Cu", "2m", 0.249, 0, 0.9387], ["In", "1h", 0.5, 0.5, 0.5], ["In", "2n", 0.2231, 0.5, 0.76]], "relaxed_in": "r²SCAN", "starting_structure": "a guess, made by putting other elements into a structure that a learned potential had relaxed, and scaling its cell"}, "values": {"plasma_frequency_eV": 4.87, "rms_fermi_velocity_1e5_m_per_s": 6.07, "resistivity_times_mean_free_path_1e-16_ohm_m2": 13.5, "lowest_plasma_frequency_eV": 4.29, "highest_plasma_frequency_eV": 5.58, "resistivity_times_mean_free_path_along_best_axis_1e-16_ohm_m2": 10.2, "resistivity_times_mean_free_path_along_worst_axis_1e-16_ohm_m2": 17.2}, "ground_state": {"method": "r²SCAN", "program": "dft", "energy_above_hull_meV_per_atom": 68, "magnetic_order": "none"}, "notes_on_the_results": {"notes": ["The plasma frequency is 5.58 eV along b, 4.65 at 17° from the normal to the ab plane and 4.29 at 17° from a, with a root mean square of 4.87. On their own k-mesh, these sums have 0.42 states per eV and atom at the Fermi level.", "The resistivity times λ is 10.2 × 10⁻¹⁶ Ω m² along b, 15.1 at 17° from the normal to the ab plane and 17.2 at 17° from a, with a harmonic mean of 13.5."]}, "run_times": {"this_property": ["r²SCAN single point with band energies, 17 runs (12 atoms, 216 k-points): from 13 s (bands at 110 k-points) to 61 s (bands at 810 k-points) on 16 vCPUs, summing to 8.4 min.", "BoltzTraP2, band interpolation and Boltzmann transport, 4 runs (12 atoms): from 4 s (7 bands, 110 irreducible k-points) to 21 s (8 bands, 2,002 irreducible k-points) on 4 vCPUs (Intel Xeon), summing to 39 s.", "BoltzTraP2, band interpolation and Boltzmann transport (12 atoms, 8 bands, 5,674 irreducible k-points): 97 s on 32 vCPUs (AMD EPYC).", "Together these used 3.1 vCPU-hours."]}}